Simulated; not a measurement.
{"series": "Selective deposition: MoO₂(acac)₂ [bis(acetylacetonato)dioxomolybdenum] on a layer of Hacac [acetylacetone (enol)] on each surface", "what_changes": "the surface", "about": "These values are gathered from the members' own records, and the series may have further members that aren't given here. A pair of members is compared in the methods that have both. The methods disagree on it if two put it in opposite orders, each by more than any stated margin, and it's otherwise too close to tell if one is within that margin. Signs are counted likewise. A percentage is null where the mean size is within the margin. Agreement between methods doesn't show that they're right.", "quantities": [{"quantity": "the whole precursor's adsorption energy on the full layer, in eV", "methods_and_checks": ["Plane-wave PAW DFT on slabs in the DFT code. Learned potentials proposed the structures, r²SCAN+rVV10 converged them, and any other method is a single point on those. Energies have no zero-point terms. Each member has the fastest of its searched reactions, by transition-state theory at 250 °C and 10 Pa, so the sort can change along the series. A product can fall back until its by-product leaves, or until a further step uses it up, which is assumed to take a second. An H atom that splits off an arriving molecule on a metal is assumed not to return. The layer is one packing in a small periodic cell, on an ideal slab, and a missing molecule repeats in every cell. A real layer has a range of gaps, and boundaries and dirt, and can spread aside to make room. A co-reactant can also change it, as by hydrolysing a silane's remaining ligands. So these numbers don't say whether a real film grows. No barrier in a layer has been checked against a measurement. Forty cases on layers were searched again, from another seed and with twice the effort. In r²SCAN+rVV10, 76 bound states moved by 0.06 eV on average (5% of the binding), and three were lower by 0.2 to 0.9 eV. 126 reactions' tops moved by 0.15 eV (13% of their mean distance from the gas's level): 12 were lower by 0.2 to 1.3 eV, and 14 higher by 0.2 to 1.0. So the fastest rate at 250 °C moved over a hundredfold on 17 of 75 faces. Both searches share their potentials and their rules for sites, and can miss the same path. These are calculated steps on ideal slabs, and no forecast of whether or where a film grows, even where the methods agree. A rule that we built on such steps called 22 of 50 published cases of selective deposition rightly (44%), where always saying “no selectivity” gets 25."], "members": [{"member": "amorphous Al₂O₃ with 7.2 OH per nm²", "r²SCAN+rVV10": -0.76, "rev-vdW-DF2": -0.71, "optB88-vdW": -1.05, "HSE06-D3(BJ)": -0.85}, {"member": "amorphous Si₃N₄ with 4.3 NH₂ and 4.3 NH per nm²", "r²SCAN+rVV10": -1.09, "rev-vdW-DF2": -0.96, "optB88-vdW": -1.33, "HSE06-D3(BJ)": -1.1}, {"member": "bare Mo(110)", "r²SCAN+rVV10": -0.89, "rev-vdW-DF2": -0.77, "optB88-vdW": -1.09}, {"member": "bare W(110)", "r²SCAN+rVV10": -0.92, "rev-vdW-DF2": -0.75, "optB88-vdW": -1.07}], "agreement": {"margin": 0.1, "all methods": {"on_each_member's_sign": {"agree": 4, "disagree": 0}, "on_each_pair's_order": {"agree": 3, "disagree": 0, "too_close_to_tell": 3}}, "rev-vdW-DF2 against r²SCAN+rVV10": {"on_each_member's_sign": {"agree": 4, "disagree": 0}, "on_each_pair's_order": {"agree": 3, "disagree": 0, "too_close_to_tell": 3}, "mean_difference": 0.118, "mean_absolute_difference_as_percent_of_the_mean_size": 12.8, "mean_absolute_difference_in_changes_between_members_as_percent_of_their_mean_size": 36.3}, "optB88-vdW against r²SCAN+rVV10": {"on_each_member's_sign": {"agree": 4, "disagree": 0}, "on_each_pair's_order": {"agree": 3, "disagree": 0, "too_close_to_tell": 3}, "mean_difference": -0.22, "mean_absolute_difference_as_percent_of_the_mean_size": 24.0, "mean_absolute_difference_in_changes_between_members_as_percent_of_their_mean_size": 45.1}, "HSE06-D3(BJ) against r²SCAN+rVV10": {"on_each_member's_sign": {"agree": 2, "disagree": 0}, "on_each_pair's_order": {"agree": 1, "disagree": 0}, "mean_difference": -0.05, "mean_absolute_difference_as_percent_of_the_mean_size": 5.4, "mean_absolute_difference_in_changes_between_members_as_percent_of_their_mean_size": 24.2}}}, {"quantity": "the energy of the fastest reaction's top on the full layer, from the reactants, in eV", "methods_and_checks": ["Plane-wave PAW DFT on slabs in the DFT code. Learned potentials proposed the structures, r²SCAN+rVV10 converged them, and any other method is a single point on those. Energies have no zero-point terms. Each member has the fastest of its searched reactions, by transition-state theory at 250 °C and 10 Pa, so the sort can change along the series. A product can fall back until its by-product leaves, or until a further step uses it up, which is assumed to take a second. An H atom that splits off an arriving molecule on a metal is assumed not to return. The layer is one packing in a small periodic cell, on an ideal slab, and a missing molecule repeats in every cell. A real layer has a range of gaps, and boundaries and dirt, and can spread aside to make room. A co-reactant can also change it, as by hydrolysing a silane's remaining ligands. So these numbers don't say whether a real film grows. No barrier in a layer has been checked against a measurement. Forty cases on layers were searched again, from another seed and with twice the effort. In r²SCAN+rVV10, 76 bound states moved by 0.06 eV on average (5% of the binding), and three were lower by 0.2 to 0.9 eV. 126 reactions' tops moved by 0.15 eV (13% of their mean distance from the gas's level): 12 were lower by 0.2 to 1.3 eV, and 14 higher by 0.2 to 1.0. So the fastest rate at 250 °C moved over a hundredfold on 17 of 75 faces. Both searches share their potentials and their rules for sites, and can miss the same path. These are calculated steps on ideal slabs, and no forecast of whether or where a film grows, even where the methods agree. A rule that we built on such steps called 22 of 50 published cases of selective deposition rightly (44%), where always saying “no selectivity” gets 25."], "members": [{"member": "amorphous Al₂O₃ with 7.2 OH per nm²", "note": "O–H* + MoO₂(acac)₂ → O–MoO₂(acac)* + Hacac. Somewhere on its path other bonds changed too, or an inhibitor was pushed up.", "rev-vdW-DF2": 1.85, "optB88-vdW": 1.32, "HSE06-D3(BJ)": 1.84}, {"member": "amorphous Si₃N₄ with 4.3 NH₂ and 4.3 NH per nm²", "note": "N–H* + MoO₂(acac)₂ → N–MoO₂(acac)* + Hacac. Its top is a constrained structure, and no saddle.", "r²SCAN+rVV10": 3.52, "rev-vdW-DF2": 3.81, "optB88-vdW": 3.43, "HSE06-D3(BJ)": 3.89}, {"member": "bare Mo(110)", "note": "MoO₂(acac)₂ → MoO(acac)₂* + O*. Its top is a constrained structure, and no saddle. Somewhere on its path inhibitors have moved across the face, with no barrier calculated for that.", "r²SCAN+rVV10": 0.25, "rev-vdW-DF2": 0.49, "optB88-vdW": 0.15}, {"member": "bare W(110)", "note": "MoO₂(acac)₂ → MoO(acac)₂* + O*. Its top is a constrained structure, and no saddle. Somewhere on its path inhibitors have moved across the face, with no barrier calculated for that. Somewhere on its path other bonds changed too, or an inhibitor was pushed up.", "r²SCAN+rVV10": -0.06, "rev-vdW-DF2": 0.2, "optB88-vdW": -0.1}]}, {"quantity": "the whole precursor's adsorption energy on the layer with one molecule missing, in eV", "methods_and_checks": ["Plane-wave PAW DFT on slabs in the DFT code. Learned potentials proposed the structures, r²SCAN+rVV10 converged them, and any other method is a single point on those. Energies have no zero-point terms. Each member has the fastest of its searched reactions, by transition-state theory at 250 °C and 10 Pa, so the sort can change along the series. A product can fall back until its by-product leaves, or until a further step uses it up, which is assumed to take a second. An H atom that splits off an arriving molecule on a metal is assumed not to return. The layer is one packing in a small periodic cell, on an ideal slab, and a missing molecule repeats in every cell. A real layer has a range of gaps, and boundaries and dirt, and can spread aside to make room. A co-reactant can also change it, as by hydrolysing a silane's remaining ligands. So these numbers don't say whether a real film grows. No barrier in a layer has been checked against a measurement. Forty cases on layers were searched again, from another seed and with twice the effort. In r²SCAN+rVV10, 76 bound states moved by 0.06 eV on average (5% of the binding), and three were lower by 0.2 to 0.9 eV. 126 reactions' tops moved by 0.15 eV (13% of their mean distance from the gas's level): 12 were lower by 0.2 to 1.3 eV, and 14 higher by 0.2 to 1.0. So the fastest rate at 250 °C moved over a hundredfold on 17 of 75 faces. Both searches share their potentials and their rules for sites, and can miss the same path. These are calculated steps on ideal slabs, and no forecast of whether or where a film grows, even where the methods agree. A rule that we built on such steps called 22 of 50 published cases of selective deposition rightly (44%), where always saying “no selectivity” gets 25."], "members": [{"member": "amorphous Al₂O₃ with 7.2 OH per nm²", "r²SCAN+rVV10": -1.1, "rev-vdW-DF2": -0.95, "optB88-vdW": -1.39, "HSE06-D3(BJ)": -1.11, "ωB97M-V": -1.22}, {"member": "amorphous Si₃N₄ with 4.3 NH₂ and 4.3 NH per nm²", "r²SCAN+rVV10": -1.13, "rev-vdW-DF2": -0.96, "optB88-vdW": -1.35, "HSE06-D3(BJ)": -1.15, "ωB97M-V": -1.17}, {"member": "bare Mo(110)", "r²SCAN+rVV10": -2.95, "rev-vdW-DF2": -2.15, "optB88-vdW": -2.44}, {"member": "bare W(110)", "r²SCAN+rVV10": -4.82, "rev-vdW-DF2": -4.11, "optB88-vdW": -4.25}], "agreement": {"margin": 0.1, "all methods": {"on_each_member's_sign": {"agree": 4, "disagree": 0}, "on_each_pair's_order": {"agree": 5, "disagree": 0, "too_close_to_tell": 1}}, "rev-vdW-DF2 against r²SCAN+rVV10": {"on_each_member's_sign": {"agree": 4, "disagree": 0}, "on_each_pair's_order": {"agree": 5, "disagree": 0, "too_close_to_tell": 1}, "mean_difference": 0.458, "mean_absolute_difference_as_percent_of_the_mean_size": 18.3, "mean_absolute_difference_in_changes_between_members_as_percent_of_their_mean_size": 19.2}, "optB88-vdW against r²SCAN+rVV10": {"on_each_member's_sign": {"agree": 4, "disagree": 0}, "on_each_pair's_order": {"agree": 5, "disagree": 0, "too_close_to_tell": 1}, "mean_difference": 0.143, "mean_absolute_difference_as_percent_of_the_mean_size": 15.9, "mean_absolute_difference_in_changes_between_members_as_percent_of_their_mean_size": 25.5}, "HSE06-D3(BJ) against r²SCAN+rVV10": {"on_each_member's_sign": {"agree": 2, "disagree": 0}, "on_each_pair's_order": {"agree": 0, "disagree": 0, "too_close_to_tell": 1}, "mean_difference": -0.015, "mean_absolute_difference_as_percent_of_the_mean_size": 1.3, "mean_absolute_difference_in_changes_between_members_as_percent_of_their_mean_size": null}, "ωB97M-V against r²SCAN+rVV10": {"on_each_member's_sign": {"agree": 2, "disagree": 0}, "on_each_pair's_order": {"agree": 0, "disagree": 0, "too_close_to_tell": 1}, "mean_difference": -0.08, "mean_absolute_difference_as_percent_of_the_mean_size": 7.2, "mean_absolute_difference_in_changes_between_members_as_percent_of_their_mean_size": null}}}, {"quantity": "the energy of the fastest reaction's top on the layer with one molecule missing, from the reactants, in eV", "methods_and_checks": ["Plane-wave PAW DFT on slabs in the DFT code. Learned potentials proposed the structures, r²SCAN+rVV10 converged them, and any other method is a single point on those. Energies have no zero-point terms. Each member has the fastest of its searched reactions, by transition-state theory at 250 °C and 10 Pa, so the sort can change along the series. A product can fall back until its by-product leaves, or until a further step uses it up, which is assumed to take a second. An H atom that splits off an arriving molecule on a metal is assumed not to return. The layer is one packing in a small periodic cell, on an ideal slab, and a missing molecule repeats in every cell. A real layer has a range of gaps, and boundaries and dirt, and can spread aside to make room. A co-reactant can also change it, as by hydrolysing a silane's remaining ligands. So these numbers don't say whether a real film grows. No barrier in a layer has been checked against a measurement. Forty cases on layers were searched again, from another seed and with twice the effort. In r²SCAN+rVV10, 76 bound states moved by 0.06 eV on average (5% of the binding), and three were lower by 0.2 to 0.9 eV. 126 reactions' tops moved by 0.15 eV (13% of their mean distance from the gas's level): 12 were lower by 0.2 to 1.3 eV, and 14 higher by 0.2 to 1.0. So the fastest rate at 250 °C moved over a hundredfold on 17 of 75 faces. Both searches share their potentials and their rules for sites, and can miss the same path. These are calculated steps on ideal slabs, and no forecast of whether or where a film grows, even where the methods agree. A rule that we built on such steps called 22 of 50 published cases of selective deposition rightly (44%), where always saying “no selectivity” gets 25."], "members": [{"member": "amorphous Al₂O₃ with 7.2 OH per nm²", "note": "O–H* + MoO₂(acac)₂ → O–MoO₂(acac)* + Hacac. Its top is a constrained structure, and no saddle. Somewhere on its path inhibitors have moved across the face, with no barrier calculated for that. Somewhere on its path other bonds changed too, or an inhibitor was pushed up.", "r²SCAN+rVV10": 0.04, "rev-vdW-DF2": 0.34, "optB88-vdW": -0.16, "HSE06-D3(BJ)": 0.11, "ωB97M-V": -0.09}, {"member": "amorphous Si₃N₄ with 4.3 NH₂ and 4.3 NH per nm²", "note": "N–H* + MoO₂(acac)₂ → N–MoO₂(acac)* + Hacac.", "r²SCAN+rVV10": 1.07, "rev-vdW-DF2": 1.21, "optB88-vdW": 0.73, "HSE06-D3(BJ)": 1.14, "ωB97M-V": 1.08}, {"member": "bare Mo(110)", "note": "MoO₂(acac)₂ → C₁₀H₁₃MoO₆* + H*, by C–H scission. Somewhere on its path inhibitors have moved across the face, with no barrier calculated for that.", "r²SCAN+rVV10": -2.33, "rev-vdW-DF2": -1.49, "optB88-vdW": -1.71}, {"member": "bare W(110)", "note": "MoO₂(acac)₂ → C₁₀H₁₃MoO₆* + H*, by C–H scission.", "r²SCAN+rVV10": -4.38, "rev-vdW-DF2": -3.61, "optB88-vdW": -3.77}], "agreement": {"margin": 0.1, "all methods": {"on_each_member's_sign": {"agree": 3, "disagree": 1}, "on_each_pair's_order": {"agree": 6, "disagree": 0}}, "rev-vdW-DF2 against r²SCAN+rVV10": {"on_each_member's_sign": {"agree": 3, "disagree": 0, "too_close_to_tell": 1}, "on_each_pair's_order": {"agree": 6, "disagree": 0}, "mean_difference": 0.512, "mean_absolute_difference_as_percent_of_the_mean_size": 26.2, "mean_absolute_difference_in_changes_between_members_as_percent_of_their_mean_size": 13.7}, "optB88-vdW against r²SCAN+rVV10": {"on_each_member's_sign": {"agree": 3, "disagree": 0, "too_close_to_tell": 1}, "on_each_pair's_order": {"agree": 6, "disagree": 0}, "mean_difference": 0.172, "mean_absolute_difference_as_percent_of_the_mean_size": 22.6, "mean_absolute_difference_in_changes_between_members_as_percent_of_their_mean_size": 19.7}, "HSE06-D3(BJ) against r²SCAN+rVV10": {"on_each_member's_sign": {"agree": 1, "disagree": 0, "too_close_to_tell": 1}, "on_each_pair's_order": {"agree": 1, "disagree": 0}, "mean_difference": 0.07, "mean_absolute_difference_as_percent_of_the_mean_size": 12.6, "mean_absolute_difference_in_changes_between_members_as_percent_of_their_mean_size": 0.0}, "ωB97M-V against r²SCAN+rVV10": {"on_each_member's_sign": {"agree": 1, "disagree": 0, "too_close_to_tell": 1}, "on_each_pair's_order": {"agree": 1, "disagree": 0}, "mean_difference": -0.06, "mean_absolute_difference_as_percent_of_the_mean_size": 12.6, "mean_absolute_difference_in_changes_between_members_as_percent_of_their_mean_size": 13.6}}}]}